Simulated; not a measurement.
{"formula": "Mg3HgO4", "space_group": "Cmmm", "property": "band gap", "method": {"name": "HSE06, without phonons or spin–orbit coupling, but for the values that name the coupling", "program": "dft", "known_error": "In our tests on 150 semiconductors to which it gave 1 to 4 eV, HSE06 missed the measured gap by 0.3 eV on average, and was up to about 1 eV too narrow in ionic ones."}, "notes": ["The change that spin–orbit coupling makes to the gap is from HSE06 made self-consistent with it.", "In our tests on 16 gaps under 4 eV, HSE06 with the coupling was 0.2 eV narrower than measured on average, and it can be 1 eV narrower in an ionic crystal.", "Coordinates of k are in the reciprocal axes of the conventional cell."], "structure": {"cell": {"a": 6.297, "b": 8.805, "c": 3.1}, "sites": [["Mg", "2a", 0, 0, 0], ["Mg", "4f", 0.25, 0.25, 0.5], ["Hg", "2b", 0.5, 0, 0], ["O", "4h", 0.2184, 0, 0.5], ["O", "4i", 0, 0.2371, 0]], "relaxed_in": "r²SCAN", "starting_structure": "a guess, made by putting other elements into a known structure and scaling its cell"}, "values": {"band_gap_eV": 2.14, "gap_type": "indirect", "valence_top_at": "zone-boundary point k = (0, 0, 0.5)", "conduction_bottom_at": "Γ", "least_direct_gap_eV": 2.57, "least_direct_gap_at": "Γ", "band_gap_with_spin_orbit_eV": 2.09, "least_direct_gap_with_spin_orbit_eV": 2.52}, "ground_state": {"method": "r²SCAN", "program": "dft", "energy_above_hull_meV_per_atom": 171, "band_gap_eV": 1.26, "band_gap_with_spin_orbit_eV": 1.21, "magnetic_order": "none"}, "run_times": {"this_property": ["HSE06 single point with band energies, 2 runs (8 atoms): 7 s (54 k-points, bands at 1 k-point) and 22 s (225 k-points, bands at 4 k-points) on 16 vCPUs (AMD EPYC).", "HSE06+SOC single point with band energies (8 atoms, 54 k-points, bands at 1 k-point): 42 s on 16 vCPUs (AMD EPYC).", "Together these used 19 vCPU-minutes."]}}